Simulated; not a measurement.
{"property": "binding of a point defect to a dislocation", "host": "Cu", "host_structure": "fcc", "dislocation": "1/2⟨110⟩ 60° dislocation", "burgers_vector": "1/2⟨110⟩, 2.52 Å long", "line": "⟨110⟩", "glide_plane": "{111}", "defect": "interstitial S", "series": ["Interstitials at the 1/2⟨110⟩ 60° dislocation in Cu, by defect", "Interstitial S at the dislocations of Cu, by dislocation", "Interstitial S at the 1/2⟨110⟩ 60° dislocation in fcc elements, by host"], "definition": "The defect's energy in the perfect crystal less that at its best place found at the core, each over the same cell without it, so that a positive value means attraction. The defect is defined by the atoms added and removed, and may take any shape.", "cell": "A periodic cell of 630 atoms, 7.6 Å long along the line, has two straight dislocations of opposite sign. Each lies 22 Å from the nearest other, and the cell was strained to cancel its mean normal stresses across the line, which leaves shear stresses of up to 0.9 GPa. Like dislocations repeat every 38 Å on a glide plane, which makes a split or spread core narrower than a lone one. One dislocation takes the defect.", "method": "Plane-wave PAW DFT in our DFT code, at 0 K, with no vibrations or spin–orbit coupling. Every run has a cutoff of 330 eV (the middle of its fade, and below the program's default for many elements), with our DFT code's larger frozen core for Cu, and Gaussian smearing of 0.25 eV. PBEsol relaxed the structures, at its own lattice. The values in r²SCAN and RPBE are single points on those, scaled to each one's own volume. Each supercell's energy follows our DFT code's search for lower electronic states, magnetic ones included. The reference is a perfect supercell of 243 atoms with the same length along the line. Forces are under 0.02 eV/Å, with the atoms over 10 Å across the line from the defect held, on a 1×1×2 k-mesh that is shifted by a quarter step. Half-shifted meshes of 2×3×8 and 3×3×8 in the two cells, run from the same moments with no new search, change PBEsol's binding by -0.13 eV, which is added to each method's value. They also decide between places within 0.08 eV.", "search": "At the core the learned potential PET-MAD made 72 relaxations, from unlike hollows and other places and from random leaps. DFT relaxed 3 structures: the lowest of those. The perfect crystal was searched likewise, with 4 in DFT.", "known_errors": "This kind of calculation narrowly missed its check against measurements. r²SCAN gave 9 of 13 bindings within a factor of 1.5 (median error 18%), while H in Al, N in Fe, O in Ta and Ag in Al were 36 to 70% too weak. Differences between like cases had 13 of 16 signs right, but a median error of 53%, where 50% was allowed. That covers only the hosts Al, Fe, Ni, Cu, Ag, Ta and W. In a test with embedded-atom potentials, this cell bound a vacancy 15% more strongly in Al and 26% more strongly in Cu than a cell over twice as wide. In 5 DFT repeats, a line at least half as long again changed the binding by 0.015 eV (3%) on average. In 11 random cases, a search twice as wide and from another seed changed none by over 0.03 eV (3%). On nine bindings in Al, Cu, Mo and W, eight of them in smaller cells, r²SCAN in VASP differed by 0.012 eV (2%) on average, and by at most 0.035 eV (9%). On 27 in Al, Nb and Ta it differed by 0.029 eV (4%) on average, and most for Fe, whose moments differed too: by 0.12 eV (14%) in Ta, and by 0.23 eV in Nb, where our DFT code found no binding. In 58 tests of r²SCAN, PBEsol and RPBE on small cells, these settings gave forces within 0.5% of those at 600 eV with the default cores.", "binding_energy_eV": {"PBEsol": 1.48, "r²SCAN": 1.49, "RPBE": 1.2}, "agreement": "All find attraction. They span 0.29 eV, or 21% of their mean size.", "by_place": {"about": "PBEsol's binding at each unlike place that it relaxed, on the relaxations' mesh, plus the finer meshes' change of the best place's binding. So the other rows can be 0.1 eV off.", "columns": ["x from the core's middle (Å)", "y", "the clean site's volume (% over the crystal's)", "nearest atoms", "binding (eV)"], "rows": [[2.5, 0.9, 2.1, "8 Cu at 2.15–2.48 Å", 1.48], [-4.5, 1.8, 4.3, "7 Cu at 2.10–2.53 Å", 1.36], [-4.3, 1.0, 2.8, "7 Cu at 2.11–2.44 Å", 1.32]]}, "structures_in_PBEsol": {"about": "Of the main states. Atoms are given in Å from the guest, with z along the line, and at the core y normal to {111}. The crystal's nearest neighbours are 2.52 Å apart. An interstitial's clean site is the six nearest atoms of the clean cell. A Löwdin charge depends on its basis, and suits only a comparison of the two places.", "clean_core": {"atoms_unlike_the_crystal's_by_common_neighbour_analysis_in_2.52_ang_of_line": {"hcp": 6, "other": 5}}, "at_the_core": {"ang_from_the_core's_middle": 2.6, "side": "away from the extra half-plane (stretched)", "clean_site's_Voronoi_volume_percent_over_the_crystal's": 2.1, "nearest_atoms": "8 Cu at 2.15–2.48 Å", "host_atoms_that_moved_over_0.3_bonds": 2, "Lowdin_charge_e": -0.66, "moment_added_to_the_cell_muB": 0.0, "atoms": ["S 0.00 0.00 0.00", "Cu -1.87 0.32 -1.01", "Cu 1.76 0.38 1.20", "Cu 1.55 0.35 -1.59", "Cu -1.47 0.36 1.69", "Cu 0.45 -1.88 -1.19", "Cu 0.44 -1.77 1.46", "Cu 0.38 2.33 -0.41", "Cu -1.66 -1.83 0.25", "Cu 2.56 -1.71 -0.01", "Cu 0.35 2.28 2.15", "Cu -2.08 2.40 0.51", "Cu -1.67 -1.80 -2.30", "Cu -1.13 0.35 -3.42", "Cu -1.66 -1.79 2.79", "Cu 0.38 2.32 -2.92", "Cu -2.03 2.43 -2.05"]}, "in_the_perfect_crystal": {"nearest_atoms": "7 Cu at 2.07–2.53 Å", "host_atoms_that_moved_over_0.3_bonds": 0, "Lowdin_charge_e": -0.63, "moment_added_to_the_cell_muB": 0.0, "atoms": ["S 0.00 0.00 0.00", "Cu -1.20 -1.31 1.06", "Cu 0.84 1.58 1.05", "Cu 1.65 -1.14 -0.66", "Cu -1.73 1.24 -0.53", "Cu -0.90 -0.99 -1.78", "Cu 0.65 1.19 -1.77", "Cu 1.30 -0.91 1.97", "Cu -1.58 1.12 2.05", "Cu -0.12 -3.05 -0.46", "Cu 2.85 1.15 -0.46", "Cu -3.11 -0.96 -0.45", "Cu -0.12 3.27 -0.46", "Cu 1.37 -0.96 -3.08", "Cu -1.60 1.15 -3.01", "Cu -0.86 -0.93 3.38", "Cu 0.61 1.14 3.38", "Cu -0.09 -3.11 2.10", "Cu 2.91 1.13 2.09"]}}, "run_times": ["PBEsol relaxation of the host alone in the dipole's cell, with a search for lower electronic states, in our DFT code (630 atoms): 127 s on one H100.", "a search of a defect's sites and shapes, with the learned potential PET-MAD, 2 runs (243 to 630 atoms): 525 to 632 s each on 16 vCPUs (AMD EPYC, Intel Xeon).", "PBEsol relaxation of the defect in the dipole's cell, with a search for lower electronic states, in our DFT code, 3 runs (631 atoms): 110 to 117 s each on one H200.", "PBEsol relaxation of the host after the guest has left, in the dipole's cell, with a search for lower electronic states, in our DFT code (630 atoms): 120 s on one H200.", "PBEsol single point of the host alone in the dipole's cell, on a finer mesh, in our DFT code (630 atoms): 132 s on one H100.", "PBEsol single point of the defect in the dipole's cell, on a finer mesh, in our DFT code (631 atoms): 94 s on one H200.", "r²SCAN single point of the defect in the dipole's cell, with a search for lower electronic states, in our DFT code (631 atoms): 181 s on one H200.", "r²SCAN single point of the host alone in the dipole's cell, with a search for lower electronic states, in our DFT code (630 atoms): 168 s on one H200.", "RPBE single point of the defect in the dipole's cell, with a search for lower electronic states, in our DFT code (631 atoms): 107 s on one H200.", "RPBE single point of the host alone in the dipole's cell, with a search for lower electronic states, in our DFT code (630 atoms): 108 s on one H200.", "PBEsol relaxation of the host alone in the perfect supercell, with a search for lower electronic states, in our DFT code (243 atoms): 452 s on 16 vCPUs (AMD EPYC).", "PBEsol relaxation of the defect in the perfect supercell, with a search for lower electronic states, in our DFT code, 4 runs (244 atoms): 740 to 1,059 s each on 16 vCPUs (AMD EPYC, Intel Xeon).", "PBEsol single point of the host alone in the perfect supercell, on a finer mesh, in our DFT code (243 atoms): 25 s on one H100.", "PBEsol single point of the defect in the perfect supercell, on a finer mesh, in our DFT code (244 atoms): 19 s on one H200.", "r²SCAN single point of the defect in the perfect supercell, with a search for lower electronic states, in our DFT code (244 atoms): 1,228 s on 16 vCPUs (AMD EPYC).", "r²SCAN single point of the host alone in the perfect supercell, with a search for lower electronic states, in our DFT code (243 atoms): 711 s on 16 vCPUs (AMD EPYC).", "RPBE single point of the defect in the perfect supercell, with a search for lower electronic states, in our DFT code (244 atoms): 782 s on 16 vCPUs (AMD EPYC).", "RPBE single point of the host alone in the perfect supercell, with a search for lower electronic states, in our DFT code (243 atoms): 420 s on 16 vCPUs (AMD EPYC)."]}